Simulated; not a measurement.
{"series": "Thermal ALD on RhAl(110) from RhF6", "what_changes": "the co-reactant", "about": "These values are gathered from the members' own records, and the series may have further members that aren't given here. A pair of members is compared in the methods that have both. The methods disagree on it if two put it in opposite orders, each by more than any stated margin, and it's otherwise too close to tell if one is within that margin. Signs are counted likewise. A percentage is null where the mean size is within the margin. Agreement between methods doesn't show that they're right.", "quantities": [{"quantity": "the lowest temperature at which the film grows, limited or not, in K", "methods_and_checks": ["Our own mean-field simulations of thermal ALD on one face of the film, every 25 °C from 50 to 650 °C, with rate constants from plane-wave DFT: rev-vdW-DF2's structures and vibrations, and each functional's single points. The model has only the film's own surface and buries free carbon only where a quantity says so, so it can miss the decomposition that ends a real window. It assumes that by-products never return, so that an uphill cycle can run, that a dose of Si or B limits itself, and that just one layer of a compound film can react in a cycle, and mixes freely. It also assumes that H and a co-reactant's own species don't crowd the precursor's, though in DFT's layers they do. Many windows rest on that, so a note gives rev-vdW-DF2's value with shared crowding where it differs. Each cycle has its own list of steps, whose choice can change a carbon-bearing precursor's growth hundreds of times, and decide whether there is any. A full layer can jam, since a step's products need their whole size in it, which can give a false lack of growth. Growth can be very sensitive to those sizes: making one residue 7% smaller cut one cycle's a hundredfold, and giving fragments that differ only in H their own sizes, in place of one, moved some onsets by over 200 K, in several functionals alike. Growth counts as the film's where it's near its composition, the precursor doesn't go on depositing with its residues, and no one foreign solid stays favoured, with over one atom a nm² of its foreign elements on the face, through all the doses (in unlimited growth, the precursor's) of the last cycle, or of most of the last ones where they swing. One usually is after some dose, so a real film may be impure. Growth doesn't count as self-limited where a longer dose of the precursor, or of a co-reactant with Al or Zn, was found to raise the deposit steeply, to several layers. All four functionals put every checked deposition from a halide, a carbonyl or RuO4 too far uphill, by about half of its enthalpy's mean size, so a lack of growth, or etching, may be false even where they agree. This model missed our pass mark against published processes (70% of each outcome right, and temperatures within 50 K, better than guessing their median and 75% in order). So did an earlier version, whose cases guided its changes. It ran at its own doses, on flat faces, and is fitted to no case, but wasn't built blind to any. Growth counted, self-limited or not, at any temperature that the paper tried, unless one foreign solid stayed favoured. The figures are rev-vdW-DF2's. Its new cases are too few for a pass. Of 6 processes that grew the metal, it grew it in 3, but all of those are just old cases with one more dose. In 6 that grew an oxide or a nitride, it grew no metal, but nothing else either. For 7 precursors, its temperatures of decomposition were a mean 219 K from the published ones (42% of the absolute temperature; +162 K with its sign), or 120 K (23%; +40 K) if their carbon can become graphite, against 85 K for guessing their median. Many of the published ones are only upper bounds, and one is disputed. On the old cases, which are no test of the changes, it grew the metal in 19 of the 24 that did (RPBE in 4, and rev-vdW-DF2 in 2 if every adsorbate crowds every other), and wrongly in 3 of the 11 that didn't. It was off by 78 K (16%; +58 K) in 18 lowest reported temperatures of growth, against 47 K for guessing, and by 267 K (50%; +255 K) in 8 of decomposition, or 126 K (24%; +37 K) with graphite, against 86 K. Temperatures outside 50 to 650 °C count as those ends, and without graphite 9 of the 15 precursors didn't decompose below 650 °C. Most of the processes that grew the metal burn the ligands of Ru, Rh or Ir, and none confirms the model's growth from a chloride, or of a silicide or an aluminide. The model also missed our pass mark on published processes for Co, Cu, Ni, Pt, W and four nitrides, with no silicide or aluminide among them. They were listed beforehand, but the model was then changed after runs on closely related cycles, and a few weren't calculated. In rev-vdW-DF2 it grew the metal in 13 of 15 that did (7 if every adsorbate crowds every other, and 4 in RPBE), though two of those were only a Cu precursor's own decomposition. The count stayed at 13 until more of nitrogen's steps were added, which made it 14, but that came after these results had been seen, so the gain is no test. It grew the metal in just 2 of 12 more that had been set aside as poorer tests. It grew a conducting nitride in 2 of 10 that did, and only from 450 °C. Of 28 that gave an oxide, another nitride or nothing, it wrongly grew the conductor in 11 (4 with that crowding), and nothing in 14. With O₂ or O₃ as the only co-reactant, all 12 processes of Co, Cu, Ni and W really gave oxides, but it gave the metal in 7. It was off by a mean 122 K (23% of the absolute temperature; +89 K with its sign) in 11 lowest reported temperatures of growth, most of all on the nitrides, against 79 K for guessing their median. In 11 temperatures of decomposition, many only bounds and none on Cu or Ni, it was off by 264 K (51%; +264 K), or 135 K (26%; +84 K) with graphite, against 66 K. Those figures count as 650 °C the 2 that didn't grow below that, and the 7 that didn't decompose (1 with graphite)."], "members": [{"member": "Al(C2H5)3", "note": "None up to 923 K in rev-vdW-DF2, r²SCAN+rVV10, optB88-vdW and RPBE. The cycles already deposit from 673 K in rev-vdW-DF2 (solid C) and 498 K in optB88-vdW (solid C), and only the favouring of that solid keeps this from counting. How much of it would form wasn't calculated. That rate is an upper bound, and the pressure can be several powers of ten off, so any etching, onset or end of growth there is unsure. At 400 °C in rev-vdW-DF2 the cycles don't settle, but swing, and their mean is given. Such swings need the model's uniform layer, and may not be real. In rev-vdW-DF2 at 400 °C a dose converts or removes nearly all of the main solid in the one layer within reach, so with a deeper reach it might go on. Near or below the simulated amounts of F*, DFT's layers rebuild the face or react, so their saturation is unsure, and a real face may go on reacting."}, {"member": "Al(CH3)2Cl and then H2", "note": "With shared crowding, none. At 375 °C, in most or all of the last cycles, rev-vdW-DF2 favours solid RhF3 after RhF6, by 0.55 eV an atom; and AlF3 after Al(CH3)2Cl, by 1.00 eV an atom. The model keeps such atoms on top, for another dose to remove, so a real film may be less pure, or that solid. That rate is an upper bound, and the pressure can be several powers of ten off, so any etching, onset or end of growth there is unsure. Such swings need the model's uniform layer, and may not be real. In rev-vdW-DF2 at 200 to 375 °C a dose converts or removes nearly all of the main solid in the one layer within reach, so with a deeper reach it might go on. Near or below the simulated amounts of F*, DFT's layers rebuild the face or react, so their saturation is unsure, and a real face may go on reacting.", "rev-vdW-DF2": 348.0, "r²SCAN+rVV10": 623.0, "optB88-vdW": 348.0, "RPBE": 473.0}, {"member": "Al(CH3)3", "note": "None up to 923 K in rev-vdW-DF2, r²SCAN+rVV10, optB88-vdW and RPBE. The cycles already deposit from 523 K in rev-vdW-DF2 (solid C), 573 K in r²SCAN+rVV10 (solid C), 698 K in optB88-vdW (solid C) and 673 K in RPBE (solid C), and only the favouring of that solid keeps this from counting. How much of it would form wasn't calculated. That rate is an upper bound, and the pressure can be several powers of ten off, so any etching, onset or end of growth there is unsure. Such swings need the model's uniform layer, and may not be real. In rev-vdW-DF2 at 375 to 400 °C a dose converts or removes nearly all of the main solid in the one layer within reach, so with a deeper reach it might go on. Near or below the simulated amounts of F*, DFT's layers rebuild the face or react, so their saturation is unsure, and a real face may go on reacting."}, {"member": "Al(CH3)3 and then H2", "note": "None up to 923 K in r²SCAN+rVV10. With shared crowding, none. The cycles already deposit from 623 K in optB88-vdW (solid AlF3), and only the favouring of that solid keeps this from counting. How much of it would form wasn't calculated. The model keeps such atoms on top, for another dose to remove, so a real film may be less pure, or that solid. That rate is an upper bound, and the pressure can be several powers of ten off, so any etching, onset or end of growth there is unsure. Such swings need the model's uniform layer, and may not be real. In rev-vdW-DF2 at 300 to 400 °C a dose converts or removes nearly all of the main solid in the one layer within reach, so with a deeper reach it might go on. Near or below the simulated amounts of F*, DFT's layers rebuild the face or react, so their saturation is unsure, and a real face may go on reacting.", "rev-vdW-DF2": 498.0, "optB88-vdW": 648.0, "RPBE": 673.0}, {"member": "Al(CH3CH(CH2)CH3)3", "note": "None up to 923 K in rev-vdW-DF2, r²SCAN+rVV10, optB88-vdW and RPBE. That rate is an upper bound, and the pressure can be several powers of ten off, so any etching, onset or end of growth there is unsure. Near or below the simulated amounts of F*, DFT's layers rebuild the face or react, so their saturation is unsure, and a real face may go on reacting."}, {"member": "Al(N(CH3)2)3 and then H2", "note": "None up to 923 K in RPBE. With shared crowding, none. At 350 °C, in most or all of the last cycles, rev-vdW-DF2 favours solid AlF3 after RhF6, by 1.16 eV an atom; and AlF3 after Al(N(CH3)2)3, by 1.87 eV an atom. The model keeps such atoms on top, for another dose to remove, so a real film may be less pure, or that solid. That rate is an upper bound, and the pressure can be several powers of ten off, so any etching, onset or end of growth there is unsure. At 350 to 375 °C in rev-vdW-DF2; 375 to 400 °C in r²SCAN+rVV10; 375 to 400 °C in optB88-vdW the cycles don't settle, but swing, and their mean is given. Such swings need the model's uniform layer, and may not be real. In rev-vdW-DF2 at 350 to 400 °C a dose converts or removes nearly all of the main solid in the one layer within reach, so with a deeper reach it might go on. Near or below the simulated amounts of F*, DFT's layers rebuild the face or react, so their saturation is unsure, and a real face may go on reacting.", "rev-vdW-DF2": 623.0, "r²SCAN+rVV10": 673.0, "optB88-vdW": 423.0}, {"member": "AlCl3 and then H2", "note": "None up to 923 K in rev-vdW-DF2, r²SCAN+rVV10, optB88-vdW and RPBE. That rate is an upper bound, and the pressure can be several powers of ten off, so any etching, onset or end of growth there is unsure. Near or below the simulated amounts of Cl* and F*, DFT's layers rebuild the face or react, so their saturation is unsure, and a real face may go on reacting."}, {"member": "AlH(CH3)2", "note": "None up to 923 K in rev-vdW-DF2, r²SCAN+rVV10, optB88-vdW and RPBE. The cycles already deposit from 573 K in r²SCAN+rVV10 (solid C) and 673 K in RPBE (solid C), and only the favouring of that solid keeps this from counting. How much of it would form wasn't calculated. That rate is an upper bound, and the pressure can be several powers of ten off, so any etching, onset or end of growth there is unsure. At 375 °C in rev-vdW-DF2; 375 to 400 °C in optB88-vdW the cycles don't settle, but swing, and their mean is given. Such swings need the model's uniform layer, and may not be real. In rev-vdW-DF2 at 350 to 400 °C a dose converts or removes nearly all of the main solid in the one layer within reach, so with a deeper reach it might go on. Near or below the simulated amounts of F*, DFT's layers rebuild the face or react, so their saturation is unsure, and a real face may go on reacting."}, {"member": "AlH3(N(CH3)3)", "note": "None up to 923 K in rev-vdW-DF2, r²SCAN+rVV10, optB88-vdW and RPBE. No calculated solid limits how fast AlHF2 can leave, so that volatility is assumed. That rate is an upper bound, and the pressure can be several powers of ten off, so any etching, onset or end of growth there is unsure. Such swings need the model's uniform layer, and may not be real. In rev-vdW-DF2 at 375 to 400 °C a dose converts or removes nearly all of the main solid in the one layer within reach, so with a deeper reach it might go on. Near or below the simulated amounts of AlF* and F*, DFT's layers rebuild the face or react, so their saturation is unsure, and a real face may go on reacting."}, {"member": "AlI3 and then H2", "note": "With shared crowding, none. The cycles already deposit from 498 K in r²SCAN+rVV10 (solid AlF3), and only the favouring of that solid keeps this from counting. How much of it would form wasn't calculated. At 275 °C rev-vdW-DF2 favours solid AlF3 after RhF6, by 2.02 eV an atom. The model keeps such atoms on top, for another dose to remove, so a real film may be less pure, or that solid. That rate is an upper bound, and the pressure can be several powers of ten off, so any etching, onset or end of growth there is unsure. At 325 to 375 °C in rev-vdW-DF2; 325 to 400 °C in optB88-vdW the cycles don't settle, but swing, and their mean is given. Such swings need the model's uniform layer, and may not be real. In rev-vdW-DF2 at 325 to 375 °C a dose converts or removes nearly all of the main solid in the one layer within reach, so with a deeper reach it might go on. Near or below the simulated amounts of F*, DFT's layers rebuild the face or react, so their saturation is unsure, and a real face may go on reacting.", "rev-vdW-DF2": 448.0, "r²SCAN+rVV10": 523.0, "optB88-vdW": 498.0, "RPBE": 473.0}], "agreement": {"all methods but RPBE": {"on_each_member's_sign": {"agree": 4, "disagree": 0}, "on_each_pair's_order": {"agree": 3, "disagree": 3}}, "all methods": {"on_each_member's_sign": {"agree": 4, "disagree": 0}, "on_each_pair's_order": {"agree": 3, "disagree": 3}}, "optB88-vdW against rev-vdW-DF2": {"on_each_member's_sign": {"agree": 4, "disagree": 0}, "on_each_pair's_order": {"agree": 4, "disagree": 2}, "mean_difference": 0.0, "mean_absolute_difference_as_percent_of_the_mean_size": 20.9, "mean_absolute_difference_in_changes_between_members_as_percent_of_their_mean_size": 125.7}, "r²SCAN+rVV10 against rev-vdW-DF2": {"on_each_member's_sign": {"agree": 3, "disagree": 0}, "on_each_pair's_order": {"agree": 2, "disagree": 1}, "mean_difference": 133.0, "mean_absolute_difference_as_percent_of_the_mean_size": 28.2, "mean_absolute_difference_in_changes_between_members_as_percent_of_their_mean_size": 81.8}, "RPBE against rev-vdW-DF2": {"on_each_member's_sign": {"agree": 3, "disagree": 0}, "on_each_pair's_order": {"agree": 2, "disagree": 0, "too_close_to_tell": 1}, "mean_difference": 108.0, "mean_absolute_difference_as_percent_of_the_mean_size": 25.1}}}, {"quantity": "the width of the film's window of self-limited growth up to 400 °C, in K (25 for each temperature in it)", "methods_and_checks": ["Our own mean-field simulations of thermal ALD on one face of the film, every 25 °C from 50 to 650 °C, with rate constants from plane-wave DFT: rev-vdW-DF2's structures and vibrations, and each functional's single points. The model has only the film's own surface and buries free carbon only where a quantity says so, so it can miss the decomposition that ends a real window. It assumes that by-products never return, so that an uphill cycle can run, that a dose of Si or B limits itself, and that just one layer of a compound film can react in a cycle, and mixes freely. It also assumes that H and a co-reactant's own species don't crowd the precursor's, though in DFT's layers they do. Many windows rest on that, so a note gives rev-vdW-DF2's value with shared crowding where it differs. Each cycle has its own list of steps, whose choice can change a carbon-bearing precursor's growth hundreds of times, and decide whether there is any. A full layer can jam, since a step's products need their whole size in it, which can give a false lack of growth. Growth can be very sensitive to those sizes: making one residue 7% smaller cut one cycle's a hundredfold, and giving fragments that differ only in H their own sizes, in place of one, moved some onsets by over 200 K, in several functionals alike. Growth counts as the film's where it's near its composition, the precursor doesn't go on depositing with its residues, and no one foreign solid stays favoured, with over one atom a nm² of its foreign elements on the face, through all the doses (in unlimited growth, the precursor's) of the last cycle, or of most of the last ones where they swing. One usually is after some dose, so a real film may be impure. Growth doesn't count as self-limited where a longer dose of the precursor, or of a co-reactant with Al or Zn, was found to raise the deposit steeply, to several layers. All four functionals put every checked deposition from a halide, a carbonyl or RuO4 too far uphill, by about half of its enthalpy's mean size, so a lack of growth, or etching, may be false even where they agree. This model missed our pass mark against published processes (70% of each outcome right, and temperatures within 50 K, better than guessing their median and 75% in order). So did an earlier version, whose cases guided its changes. It ran at its own doses, on flat faces, and is fitted to no case, but wasn't built blind to any. Growth counted, self-limited or not, at any temperature that the paper tried, unless one foreign solid stayed favoured. The figures are rev-vdW-DF2's. Its new cases are too few for a pass. Of 6 processes that grew the metal, it grew it in 3, but all of those are just old cases with one more dose. In 6 that grew an oxide or a nitride, it grew no metal, but nothing else either. For 7 precursors, its temperatures of decomposition were a mean 219 K from the published ones (42% of the absolute temperature; +162 K with its sign), or 120 K (23%; +40 K) if their carbon can become graphite, against 85 K for guessing their median. Many of the published ones are only upper bounds, and one is disputed. On the old cases, which are no test of the changes, it grew the metal in 19 of the 24 that did (RPBE in 4, and rev-vdW-DF2 in 2 if every adsorbate crowds every other), and wrongly in 3 of the 11 that didn't. It was off by 78 K (16%; +58 K) in 18 lowest reported temperatures of growth, against 47 K for guessing, and by 267 K (50%; +255 K) in 8 of decomposition, or 126 K (24%; +37 K) with graphite, against 86 K. Temperatures outside 50 to 650 °C count as those ends, and without graphite 9 of the 15 precursors didn't decompose below 650 °C. Most of the processes that grew the metal burn the ligands of Ru, Rh or Ir, and none confirms the model's growth from a chloride, or of a silicide or an aluminide. The model also missed our pass mark on published processes for Co, Cu, Ni, Pt, W and four nitrides, with no silicide or aluminide among them. They were listed beforehand, but the model was then changed after runs on closely related cycles, and a few weren't calculated. In rev-vdW-DF2 it grew the metal in 13 of 15 that did (7 if every adsorbate crowds every other, and 4 in RPBE), though two of those were only a Cu precursor's own decomposition. The count stayed at 13 until more of nitrogen's steps were added, which made it 14, but that came after these results had been seen, so the gain is no test. It grew the metal in just 2 of 12 more that had been set aside as poorer tests. It grew a conducting nitride in 2 of 10 that did, and only from 450 °C. Of 28 that gave an oxide, another nitride or nothing, it wrongly grew the conductor in 11 (4 with that crowding), and nothing in 14. With O₂ or O₃ as the only co-reactant, all 12 processes of Co, Cu, Ni and W really gave oxides, but it gave the metal in 7. It was off by a mean 122 K (23% of the absolute temperature; +89 K with its sign) in 11 lowest reported temperatures of growth, most of all on the nitrides, against 79 K for guessing their median. In 11 temperatures of decomposition, many only bounds and none on Cu or Ni, it was off by 264 K (51%; +264 K), or 135 K (26%; +84 K) with graphite, against 66 K. Those figures count as 650 °C the 2 that didn't grow below that, and the 7 that didn't decompose (1 with graphite)."], "members": [{"member": "Al(C2H5)3", "note": "That rate is an upper bound, and the pressure can be several powers of ten off, so any etching, onset or end of growth there is unsure. At 400 °C in rev-vdW-DF2 the cycles don't settle, but swing, and their mean is given. Such swings need the model's uniform layer, and may not be real. In rev-vdW-DF2 at 400 °C a dose converts or removes nearly all of the main solid in the one layer within reach, so with a deeper reach it might go on. Near or below the simulated amounts of F*, DFT's layers rebuild the face or react, so their saturation is unsure, and a real face may go on reacting.", "rev-vdW-DF2": 0.0, "r²SCAN+rVV10": 0.0, "optB88-vdW": 0.0, "RPBE": 0.0}, {"member": "Al(CH3)2Cl and then H2", "note": "With shared crowding, 0 K. At 375 °C, in most or all of the last cycles, rev-vdW-DF2 favours solid RhF3 after RhF6, by 0.55 eV an atom; and AlF3 after Al(CH3)2Cl, by 1.00 eV an atom. The model keeps such atoms on top, for another dose to remove, so a real film may be less pure, or that solid. That rate is an upper bound, and the pressure can be several powers of ten off, so any etching, onset or end of growth there is unsure. Such swings need the model's uniform layer, and may not be real. In rev-vdW-DF2 at 200 to 375 °C a dose converts or removes nearly all of the main solid in the one layer within reach, so with a deeper reach it might go on. Near or below the simulated amounts of F*, DFT's layers rebuild the face or react, so their saturation is unsure, and a real face may go on reacting."}, {"member": "Al(CH3)3", "note": "That rate is an upper bound, and the pressure can be several powers of ten off, so any etching, onset or end of growth there is unsure. Such swings need the model's uniform layer, and may not be real. In rev-vdW-DF2 at 375 to 400 °C a dose converts or removes nearly all of the main solid in the one layer within reach, so with a deeper reach it might go on. Near or below the simulated amounts of F*, DFT's layers rebuild the face or react, so their saturation is unsure, and a real face may go on reacting.", "rev-vdW-DF2": 0.0, "r²SCAN+rVV10": 0.0, "optB88-vdW": 0.0, "RPBE": 0.0}, {"member": "Al(CH3)3 and then H2", "note": "With shared crowding, 0 K. The model keeps such atoms on top, for another dose to remove, so a real film may be less pure, or that solid. That rate is an upper bound, and the pressure can be several powers of ten off, so any etching, onset or end of growth there is unsure. Such swings need the model's uniform layer, and may not be real. In rev-vdW-DF2 at 300 to 400 °C a dose converts or removes nearly all of the main solid in the one layer within reach, so with a deeper reach it might go on. Near or below the simulated amounts of F*, DFT's layers rebuild the face or react, so their saturation is unsure, and a real face may go on reacting.", "r²SCAN+rVV10": 0.0, "optB88-vdW": 50.0}, {"member": "Al(CH3CH(CH2)CH3)3", "note": "That rate is an upper bound, and the pressure can be several powers of ten off, so any etching, onset or end of growth there is unsure. Near or below the simulated amounts of F*, DFT's layers rebuild the face or react, so their saturation is unsure, and a real face may go on reacting.", "rev-vdW-DF2": 0.0, "r²SCAN+rVV10": 0.0, "optB88-vdW": 0.0, "RPBE": 0.0}, {"member": "Al(N(CH3)2)3 and then H2", "note": "That rate is an upper bound, and the pressure can be several powers of ten off, so any etching, onset or end of growth there is unsure. At 350 to 375 °C in rev-vdW-DF2; 375 to 400 °C in r²SCAN+rVV10; 375 to 400 °C in optB88-vdW the cycles don't settle, but swing, and their mean is given. Such swings need the model's uniform layer, and may not be real. In rev-vdW-DF2 at 350 to 400 °C a dose converts or removes nearly all of the main solid in the one layer within reach, so with a deeper reach it might go on. Near or below the simulated amounts of F*, DFT's layers rebuild the face or react, so their saturation is unsure, and a real face may go on reacting.", "rev-vdW-DF2": 0.0, "RPBE": 0.0}, {"member": "AlCl3 and then H2", "note": "That rate is an upper bound, and the pressure can be several powers of ten off, so any etching, onset or end of growth there is unsure. Near or below the simulated amounts of Cl* and F*, DFT's layers rebuild the face or react, so their saturation is unsure, and a real face may go on reacting.", "rev-vdW-DF2": 0.0, "r²SCAN+rVV10": 0.0, "optB88-vdW": 0.0, "RPBE": 0.0}, {"member": "AlH(CH3)2", "note": "That rate is an upper bound, and the pressure can be several powers of ten off, so any etching, onset or end of growth there is unsure. At 375 °C in rev-vdW-DF2; 375 to 400 °C in optB88-vdW the cycles don't settle, but swing, and their mean is given. Such swings need the model's uniform layer, and may not be real. In rev-vdW-DF2 at 350 to 400 °C a dose converts or removes nearly all of the main solid in the one layer within reach, so with a deeper reach it might go on. Near or below the simulated amounts of F*, DFT's layers rebuild the face or react, so their saturation is unsure, and a real face may go on reacting.", "rev-vdW-DF2": 0.0, "r²SCAN+rVV10": 0.0, "optB88-vdW": 0.0, "RPBE": 0.0}, {"member": "AlH3(N(CH3)3)", "note": "No calculated solid limits how fast AlHF2 can leave, so that volatility is assumed. That rate is an upper bound, and the pressure can be several powers of ten off, so any etching, onset or end of growth there is unsure. Such swings need the model's uniform layer, and may not be real. In rev-vdW-DF2 at 375 to 400 °C a dose converts or removes nearly all of the main solid in the one layer within reach, so with a deeper reach it might go on. Near or below the simulated amounts of AlF* and F*, DFT's layers rebuild the face or react, so their saturation is unsure, and a real face may go on reacting.", "rev-vdW-DF2": 0.0, "r²SCAN+rVV10": 0.0, "optB88-vdW": 0.0, "RPBE": 0.0}, {"member": "AlI3 and then H2", "note": "With shared crowding, 0 K. At 275 °C rev-vdW-DF2 favours solid AlF3 after RhF6, by 2.02 eV an atom. The model keeps such atoms on top, for another dose to remove, so a real film may be less pure, or that solid. That rate is an upper bound, and the pressure can be several powers of ten off, so any etching, onset or end of growth there is unsure. At 325 to 375 °C in rev-vdW-DF2; 325 to 400 °C in optB88-vdW the cycles don't settle, but swing, and their mean is given. Such swings need the model's uniform layer, and may not be real. In rev-vdW-DF2 at 325 to 375 °C a dose converts or removes nearly all of the main solid in the one layer within reach, so with a deeper reach it might go on. Near or below the simulated amounts of F*, DFT's layers rebuild the face or react, so their saturation is unsure, and a real face may go on reacting."}]}]}